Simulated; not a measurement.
{"what": "One H atom of 5 eV hits a free sheet of graphene, along the normal, as an ion from a plasma would", "aimed_at": "a point 0.1 Å from the highest C atom", "series": "Other records change one of the energy, the projectile, the angle, the aim and the surface.", "method": "Born–Oppenheimer dynamics on r²SCAN forces from plane-wave PAW DFT in VASP, at a cutoff of 400 eV, with the PAW files C_GW_new and H_GW, the Γ point, Gaussian smearing of 0.2 eV and no dipole correction. Our script moved the atoms by velocity Verlet, with a varying time step. The slab was relaxed in r²SCAN, to forces of 0.03 eV/Å, and starts at rest, with no thermal or zero-point motion. The H arrives as a neutral atom with 5 eV far from the surface, and stands for an ion that has been neutralised on its way in. It starts spin-polarised, and the total spin is free to change. Atoms over 7.9 Å to the side of the first contact have a weak friction, which takes up what would have spread sideways, unless the projectile has touched them or they're off their sites. Spin-polarised states are tried as atoms come loose. They're also tried every 70 steps while a bond is broken. If a trial's state is lower, and the atom or group that gains the moment is loose, that gets the difference back as motion, having been pulled back by too high a state. Otherwise the difference is lost. Whatever comes clear of the slab is taken out of the cell, and its energy is corrected for the rest of its way by calculating it and the slab apart. The run ends 60 fs after the last atom had 1 eV or was on its way out, or at a limit of time or steps. It goes on for up to 510 fs after the hardest collision while a halogen, or a projectile heavier than He, is driven in and most of the energy is potential, since it may then rebound. If a bond has changed, or the slab has gained or lost an atom, it's then relaxed with its back held, which is a sudden quench.", "surface": "The sheet has the bulk crystal's lattice, and hangs free. The cell is C₁₅₀, over 391 Å², and 0.0 Å thick.", "known_errors": "This is one trajectory, and no yield or mean. The first collision changes smoothly with the aim and the energy, but what leaves and what damage stays can change wholly with a shift of a few tenths of an Å, as a real surface's vibrations would bring. The surface is undamaged, where one under a plasma is soon disordered. The electrons stay in their ground state, so an ion's neutralisation energy and any heating of the electrons are left out. Along the part of its path that lies no more than 1 Å outside the slab, Lindhard and Scharff's formula puts the projectile's loss to them at 0.1 eV (2% of its energy), which is only a rough guide for so slow an atom. The usual cells' sizes and frictions were tested with the learned potential NEP89 and a ZBL repulsion, on 780 impacts of Ar at 25 to 75 eV on 13 surfaces, against cells of about 800 to 1,500 atoms, which for the amorphous ones were wider but no deeper. The projectile's fate was the same in 97%, and the energy that it kept differed by a mean 0.4% of the impact's. Where either cell lost an atom off its top, both lost as many in about 70%. The counts of broken bonds differed by 28% of their mean. The sheet has no substrate, which would stiffen it, and could catch or send back what passes through. This sort of impact hasn't been checked against measurements.", "depths": "Depths count down from the host's top, which is the highest atom of its own elements in the slab at rest, outside any loose molecule, and are negative above that. Bonds are judged by distance.", "first_atoms_near_the_line_of_flight_in_r²SCAN": [{"atom": "C", "depth_Å": 0.0, "off_the_line_by_Å": 0.1, "bonded_to": "3 C", "its_shortest_bond_Å": 1.42}, {"atom": "C", "depth_Å": 0.0, "off_the_line_by_Å": 1.36, "bonded_to": "3 C", "its_shortest_bond_Å": 1.42}, {"atom": "C", "depth_Å": 0.0, "off_the_line_by_Å": 1.39, "bonded_to": "3 C", "its_shortest_bond_Å": 1.42}, {"atom": "C", "depth_Å": 0.0, "off_the_line_by_Å": 1.52, "bonded_to": "3 C", "its_shortest_bond_Å": 1.42}], "the_hardest_collision": {"about": "The step with the greatest force on the projectile, before anything had left. Its potential energy counts from the slab at rest and the projectile far away, and is a single point in each method on r²SCAN's structures. ", "fs": 7.6, "depth_Å": -0.74, "nearest_atom": "C", "distance_Å": 0.74, "r²SCAN_force_eV_per_Å": 37.5, "the_projectile's_kinetic_energy_eV": 0.04, "potential_energy_eV": {"r²SCAN": 4.63, "r²SCAN+rVV10": 4.62, "PBEsol": 4.56, "RPBE": 4.85}, "the_methods'_spread": "0.29 eV, which is 6% of the impact's energy"}, "starting_structure": {"about": "36 atoms at and beneath the first contact, relaxed in r²SCAN. All places are in Cartesian Å, with x and y from the aim, and z from the host's top. The line of flight crosses x = y = 0 at z = 0.00.", "cell": [[-18.41, -10.629, 0.0], [0.0, -21.258, 0.0], [0.0, 0.0, 14.0]], "atoms": ["C -0.09 -0.03 0.00", "C 1.13 -0.74 0.00", "C -0.09 1.38 0.00", "C -1.32 -0.74 0.00", "C 2.36 -0.03 0.00", "C 1.13 2.09 0.00", "C 1.13 -2.16 0.00", "C -1.32 2.09 0.00", "C -1.32 -2.16 0.00", "C -2.55 -0.03 0.00", "C 2.36 1.38 0.00", "C -0.09 -2.87 0.00", "C -2.55 1.38 0.00", "C 3.59 -0.74 0.00", "C 1.13 3.51 0.00", "C 2.36 -2.87 0.00", "C -1.32 3.51 0.00", "C -2.55 -2.87 0.00", "C -3.78 -0.74 0.00", "C 3.59 2.09 0.00", "C 3.59 -2.16 0.00", "C -0.09 4.22 0.00", "C -0.09 -4.29 0.00", "C -3.78 2.09 0.00", "C -3.78 -2.16 0.00", "C 4.82 -0.03 0.00", "C 2.36 4.22 0.00", "C 2.36 -4.29 0.00", "C -2.55 4.22 0.00", "C -2.55 -4.29 0.00", "C -5.00 -0.03 0.00", "C 4.82 1.38 0.00", "C 3.59 3.51 0.00", "C 1.13 -4.99 0.00", "C -3.78 3.51 0.00", "C -1.32 -4.99 0.00"]}, "run_times": ["r²SCAN relaxation in VASP (150 atoms): 742 s on 32 vCPUs (AMD EPYC).", "single points of a free atom or molecule in VASP, in several spin states (r²SCAN) (1 atoms): 30 s on 16 vCPUs (AMD EPYC).", "a leg of a r²SCAN trajectory in VASP, 3 runs (151 atoms): 6,476 to 7,498 s each on 32 vCPUs (AMD EPYC, Intel Xeon).", "single points in VASP (r²SCAN, r²SCAN+rVV10, PBEsol, RPBE), 2 runs (150 to 151 atoms): 455 to 504 s each on 32 vCPUs (AMD EPYC, Intel Xeon).", "single points of a free atom or molecule in VASP, in several spin states (r²SCAN, r²SCAN+rVV10, PBEsol, RPBE) (1 atoms): 65 s on 16 vCPUs (AMD EPYC).", "r²SCAN single point in VASP, with Bader's charges by critic2 (150 atoms): 205 s on 32 vCPUs (AMD EPYC)."]}